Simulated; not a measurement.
{"material": "P2₁/m V₂O₅(001) on I4₁/amd TbAsO₄(100)", "family": "junctions of semiconductors and insulators", "design": {"substrate": "TbAsO4", "film": "V2O5", "fit": 1}, "method": "One abrupt interface between two stoichiometric slabs in vacuum, at 0 K, with the film strained to the substrate. Indices are on the axes of each space group's standard setting. Each crystal was relaxed beforehand in r²SCAN+rVV10 in VASP. The learned potential PET-MAD ranked its faces and endings, and with D3 chose the arrangement, and but for magnetic metals and some other magnets set the film's thinning and inner displacements and each slab's far face, which DFT holds as they are. r²SCAN+rVV10 in our DFT code (PAW, 480 eV, dipole correction) relaxed up to 6 Å on each side of the interface, and the same atoms of each slab alone, for up to three pairs of endings. The values are those of the pair with the highest work of separation less the cost of its two cuts, which is the potential's less what the bare slabs gain in DFT. Band edges are those of the unstrained bulk crystals in HSE06, plus any spin–orbit shift from r²SCAN in VASP, lined up by the atoms' potentials in each slab's middle, and followed to the interface along any field there.", "check_against_measurements": {"summary": "The valence offsets were compared with published measurements on 103 pairs, whatever face was measured, and the conduction offsets on 40, many of them derived from measured gaps. They were 0.91 and 0.93 eV off (root mean square). Half of the valence offsets were within 0.38 eV, but 19 missed by over 1 eV, and the worst by 3.9 eV. Sorted afterwards, those with a face that is said to be made neutral by a partly filled plane, or with a warning of a field, did no better than predicting no change, and those with a gap of over 6 eV were about 1.2 eV off. The work and the dipole are unchecked. About a fifth of the library was added after this comparison: most of its magnets, ordered alloys and semimetals, every crystal of over 24 atoms, and those with Pr, Nd or a noble gas.", "properties": {"valence offset": {"bar": "missed, with a mean error in a change of 0.92 eV, against a bar of 0.35 and 1.76 for predicting no change", "least_change_taken_as_resolved": "0.95 eV"}, "conduction offset": {"bar": "missed, with a mean error in a change of 0.70 eV, against a bar of 0.35 and 1.42 for predicting no change", "least_change_taken_as_resolved": "0.95 eV"}}}, "known_limit": "Where our DFT code holds a lanthanide's 4f shell in the core, it uses pslibrary's PAW files with an added f projector. That projector was set by agreement with VASP, so a repeat in VASP isn't wholly independent.", "warnings": ["The 4f electrons of Tb are held in the core, as for a trivalent atom, by pslibrary's PAW files with an added f projector that was set by agreement with VASP.", "Nothing tests how far the two crystals would react in time, or whether this interface could be grown. Other faces, endings or oxygen contents can give very different values."], "caution": "Some of these results are doubtful; see the notes after them.", "substrate": {"formula": "TbAsO4", "space_group": "I4_1/amd", "lattice_lengths_A": [7.066, 7.066, 6.319], "face": "(100)", "cells_in_the_ending": 1, "outer_planes_before_relaxing": "O₂, Tb₂As₂O₄ at 1.3 Å, O₂ at 2.6 Å", "on_the_relaxed_bare_face": "each element's outermost atom lies at a depth of 0.0 Å for O, 1.2 Å for As and 1.3 Å for Tb", "hse06_gap_eV": 6.0, "r2scan_rvv10_gap_without_spin_orbit_coupling_eV": 4.71, "spin_orbit_coupling_included": true, "bare_ionisation_energy_eV": 9.02, "bare_electron_affinity_eV": 3.02}, "film": {"formula": "V2O5", "space_group": "P2_1/m", "lattice_lengths_A": [6.248, 3.549, 6.996], "face": "(001)", "cells_in_the_ending": 1, "outer_planes_before_relaxing": "O, VO at 1.5 Å, O₂ at 2.2 Å, V at 2.8 Å", "on_the_relaxed_bare_face": "each element's outermost atom lies at a depth of 0.0 Å for O and 1.5 Å for V", "note": "The lattice lengths are the unstrained crystal's, and the bare levels the strained film's.", "hse06_gap_eV": 2.83, "r2scan_rvv10_gap_without_spin_orbit_coupling_eV": 1.75, "spin_orbit_coupling_included": false, "bare_ionisation_energy_eV": 9.78, "bare_electron_affinity_eV": 6.94}, "fit": "2 cells of V₂O₅(001) on 1 of TbAsO₄(100), with [100] along [001], in 44.6 Å² and 156 atoms; the film is strained by +1.1% and −0.4% in the plane and +0.6% along its normal", "values": {"valence_offset_eV": -1.38, "conduction_offset_eV": -4.54, "work_of_separation_J_per_m2": 0.49, "shortest_distance_across_A": 2.5, "interface_dipole_eV": -0.63, "alignment": "staggered (type II), with the lower conduction edge in V₂O₅ and the higher valence edge in TbAsO₄"}, "standard_errors": {}, "definitions": {"valence_offset_eV": "The film's valence edge less the substrate's.", "conduction_offset_eV": "The film's conduction edge less the substrate's.", "work_of_separation_J_per_m2": "The energy to part the interface into two relaxed slabs, with the film still strained.", "shortest_distance_across_A": "The shortest distance between an atom of the substrate and one of the film.", "interface_dipole_eV": "How far joining raises the film's levels against the substrate's, from where a common vacuum level puts them."}, "search": ["the learned potential PET-MAD, with D3's dispersion, relaxed 32 placings, and has a work of separation of 0.66 J/m² for this one", "TbAsO₄ ends, before relaxing and in one cell of its face, in O₂, Tb₂As₂O₄ at 1.3 Å, O₂ at 2.6 Å", "V₂O₅ ends, before relaxing and in one cell of its face, in O, VO at 1.5 Å, O₂ at 2.2 Å, V at 2.8 Å", "the potential has no spin, and was given Y in place of Tb"], "other_endings": [], "bonding": "shortest distance across 2.50 Å (O–Tb, the film's atom first); contacts within 1.17 times their covalent radii and 0.7 Å of both atoms' shortest: O–Tb 4.5 per nm² at 2.50–2.54 Å", "structure": {"cell_A": [[6.319, 0.0, 0.0], [0.0, 7.066, 0.0], [0.0, 0.0, 56.0]], "symbols": "O O Tb Tb As As O O O O O O O O Tb Tb As As O O O O O O O O Tb Tb As As O O O O O O O O Tb Tb As As O O O O O O O O Tb Tb As As O O O O O O O O Tb Tb As As O O O O O O O O V O O V O O V O O V O O O O V O O V O O V O O V O O O O V O O V O O V O O V O O O O V O O V O O V O O V O O O O V O O V O O V O O V O O O O V O O V O O V O O V O O", "substrate_atoms": 72, "positions_from_the_learned_potential_A": [[5.15, 3.53, 6.84], [5.91, 0.0, 6.84], [1.49, 0.0, 8.17], [3.24, 3.53, 8.17], [0.0, 3.53, 8.02], [4.73, 7.07, 8.02], [1.16, 2.27, 8.02], [3.58, 1.26, 8.02], [1.16, 4.79, 8.01], [3.58, 5.81, 8.02], [5.76, 0.0, 9.4], [5.3, 3.53, 9.4], [2.04, 7.06, 10.35], [2.69, 3.54, 10.35], [4.76, 3.53, 11.61], [6.3, 0.0, 11.62], [3.16, 0.0, 11.63], [1.58, 3.53, 11.63], [4.25, 5.78, 11.63], [0.49, 4.82, 11.63], [4.24, 1.29, 11.63], [0.49, 2.25, 11.63], [2.68, 3.53, 12.9], [2.06, 0.0, 12.9], [5.22, 3.53, 13.86], [5.84, 0.0, 13.86], [1.58, 7.07, 15.15], [3.16, 3.53, 15.15], [0.0, 3.53, 15.15], [4.74, 0.0, 15.15], [1.1, 2.25, 15.15], [3.64, 1.29, 15.15], [1.1, 4.82, 15.15], [3.64, 5.78, 15.15], [5.84, 0.0, 16.44], [5.22, 3.53, 16.44], [2.06, 7.07, 17.4], [2.68, 3.53, 17.4], [4.74, 3.53, 18.68], [0.0, 0.0, 18.68], [3.16, 0.0, 18.68], [1.58, 3.53, 18.68], [4.26, 5.78, 18.68], [0.48, 4.82, 18.68], [4.26, 1.29, 18.68], [0.48, 2.25, 18.68], [2.68, 3.53, 19.97], [2.06, 0.0, 19.97], [5.22, 3.53, 20.93], [5.84, 0.0, 20.93], [1.59, 0.0, 22.25], [3.15, 3.53, 22.26], [6.31, 3.53, 22.22], [4.74, 7.07, 22.22], [1.09, 2.25, 22.19], [3.65, 1.28, 22.19], [1.09, 4.82, 22.19], [3.65, 5.78, 22.19], [5.86, 7.07, 23.48], [5.21, 3.53, 23.49], [2.1, 7.06, 24.41], [2.62, 3.53, 24.43], [4.68, 3.53, 25.75], [0.06, 7.06, 25.73], [3.17, 7.06, 25.76], [1.58, 3.53, 25.8], [4.3, 5.79, 25.71], [0.44, 4.8, 25.77], [4.29, 1.27, 25.72], [0.45, 2.26, 25.77], [2.72, 3.53, 27.0], [2.04, 7.06, 26.98], [2.88, 1.75, 49.16], [0.65, 1.75, 47.78], [2.49, 1.75, 47.65], [2.54, 7.05, 47.03], [4.44, 1.75, 46.94], [5.96, 1.75, 46.38], [6.27, 7.05, 45.91], [1.85, 1.75, 45.41], [2.17, 7.06, 44.96], [3.69, 7.06, 44.41], [5.58, 1.74, 44.29], [5.64, 7.01, 43.68], [1.15, 7.06, 43.56], [2.93, 1.83, 42.14], [5.27, 6.97, 42.16], [0.73, 1.74, 40.74], [2.57, 1.77, 40.6], [2.62, 7.04, 39.98], [4.52, 1.66, 39.92], [6.03, 1.77, 39.33], [0.02, 7.06, 38.85], [1.9, 1.74, 38.4], [2.21, 7.03, 37.92], [3.72, 0.07, 37.33], [5.62, 1.76, 37.27], [5.66, 7.03, 36.65], [1.18, 7.06, 36.51], [2.96, 1.83, 35.1], [5.31, 6.97, 35.12], [0.77, 1.76, 33.69], [2.6, 1.79, 33.58], [2.66, 0.01, 32.95], [4.54, 1.77, 32.85], [6.06, 1.76, 32.3], [0.04, 7.06, 31.84], [2.0, 1.77, 31.33], [2.36, 7.06, 30.92], [3.84, 7.06, 30.3], [5.73, 1.76, 30.23], [5.84, 7.06, 29.63], [1.29, 0.0, 29.53], [5.52, 7.06, 28.07], [2.88, 5.28, 49.16], [0.65, 5.28, 47.78], [2.49, 5.28, 47.65], [2.54, 3.52, 47.03], [4.44, 5.28, 46.94], [5.96, 5.28, 46.38], [6.27, 3.51, 45.91], [1.85, 5.29, 45.41], [2.17, 3.53, 44.96], [3.69, 3.53, 44.41], [5.58, 5.27, 44.29], [5.64, 3.48, 43.68], [1.15, 3.53, 43.56], [2.93, 5.37, 42.14], [5.27, 3.43, 42.16], [0.73, 5.28, 40.74], [2.57, 5.3, 40.6], [2.62, 3.51, 39.98], [4.52, 5.2, 39.92], [6.03, 5.3, 39.33], [0.02, 3.53, 38.85], [1.9, 5.28, 38.4], [2.21, 3.5, 37.92], [3.72, 3.6, 37.33], [5.62, 5.29, 37.27], [5.66, 3.5, 36.65], [1.18, 3.53, 36.51], [2.96, 5.37, 35.1], [5.31, 3.43, 35.12], [0.77, 5.29, 33.69], [2.6, 5.32, 33.58], [2.66, 3.54, 32.95], [4.54, 5.28, 32.85], [6.06, 5.29, 32.3], [0.06, 3.53, 31.82], [2.0, 5.3, 31.33], [2.33, 3.53, 30.91], [3.83, 3.53, 30.32], [5.73, 5.3, 30.23], [5.82, 3.53, 29.63], [1.28, 3.53, 29.48], [5.37, 3.53, 28.1]], "relaxed_positions_A": [[5.15, 3.53, 6.84], [5.91, 0.0, 6.84], [1.49, 0.0, 8.17], [3.24, 3.53, 8.17], [0.0, 3.53, 8.02], [4.73, 7.07, 8.02], [1.16, 2.27, 8.02], [3.58, 1.26, 8.02], [1.16, 4.79, 8.01], [3.58, 5.81, 8.02], [5.76, 0.0, 9.4], [5.3, 3.53, 9.4], [2.04, 7.06, 10.35], [2.69, 3.54, 10.35], [4.76, 3.53, 11.61], [6.3, 0.0, 11.62], [3.16, 0.0, 11.63], [1.58, 3.53, 11.63], [4.25, 5.78, 11.63], [0.49, 4.82, 11.63], [4.24, 1.29, 11.63], [0.49, 2.25, 11.63], [2.68, 3.53, 12.9], [2.06, 0.0, 12.9], [5.22, 3.53, 13.86], [5.84, 0.0, 13.86], [1.58, 7.07, 15.15], [3.16, 3.53, 15.15], [0.0, 3.53, 15.15], [4.74, 0.0, 15.15], [1.1, 2.25, 15.15], [3.64, 1.29, 15.15], [1.1, 4.82, 15.15], [3.64, 5.78, 15.15], [5.84, 0.0, 16.44], [5.22, 3.53, 16.44], [2.06, 7.07, 17.4], [2.68, 3.53, 17.4], [4.74, 3.53, 18.68], [0.0, 0.0, 18.68], [3.16, 0.0, 18.68], [1.58, 3.53, 18.68], [4.26, 5.78, 18.68], [0.48, 4.82, 18.68], [4.26, 1.29, 18.68], [0.48, 2.25, 18.68], [2.68, 3.53, 19.97], [2.06, 0.0, 19.97], [5.22, 3.53, 20.93], [5.84, 0.0, 20.93], [1.59, -0.0, 22.21], [3.15, 3.53, 22.22], [6.31, 3.53, 22.21], [4.74, 7.07, 22.21], [1.09, 2.25, 22.21], [3.65, 1.28, 22.21], [1.09, 4.82, 22.21], [3.65, 5.78, 22.21], [5.85, 7.07, 23.49], [5.21, 3.53, 23.49], [2.1, 7.06, 24.43], [2.61, 3.53, 24.45], [4.68, 3.53, 25.7], [0.05, 7.06, 25.69], [3.16, 7.06, 25.78], [1.58, 3.53, 25.82], [4.29, 5.79, 25.76], [0.44, 4.8, 25.82], [4.29, 1.27, 25.76], [0.44, 2.26, 25.82], [2.72, 3.53, 27.03], [2.03, 7.06, 27.0], [2.94, 1.74, 49.16], [0.71, 1.74, 47.78], [2.55, 1.74, 47.65], [2.6, 7.04, 47.03], [4.5, 1.74, 46.95], [6.02, 1.74, 46.38], [6.33, 7.04, 45.92], [1.91, 1.74, 45.41], [2.23, 7.05, 44.96], [3.75, 7.05, 44.41], [5.64, 1.73, 44.3], [5.7, 7.0, 43.68], [1.21, 7.05, 43.56], [2.98, 1.82, 42.14], [5.33, 6.96, 42.16], [0.79, 1.73, 40.74], [2.63, 1.76, 40.61], [2.67, 7.03, 39.98], [4.58, 1.65, 39.92], [6.09, 1.76, 39.33], [0.08, 7.05, 38.85], [1.96, 1.73, 38.4], [2.27, 7.02, 37.92], [3.78, 0.06, 37.34], [5.68, 1.75, 37.27], [5.72, 7.02, 36.65], [1.24, 7.05, 36.52], [3.02, 1.82, 35.1], [5.37, 6.96, 35.12], [0.8, 1.76, 33.72], [2.65, 1.79, 33.58], [2.69, 0.01, 32.97], [4.58, 1.77, 32.86], [6.1, 1.76, 32.32], [0.09, 7.06, 31.85], [1.99, 1.77, 31.37], [2.33, 7.07, 30.91], [3.84, 7.07, 30.31], [5.73, 1.76, 30.24], [5.79, 7.06, 29.63], [1.29, 0.0, 29.54], [5.49, 7.06, 28.08], [2.94, 5.27, 49.16], [0.71, 5.27, 47.78], [2.55, 5.27, 47.65], [2.6, 3.51, 47.03], [4.5, 5.27, 46.95], [6.02, 5.27, 46.38], [6.33, 3.5, 45.92], [1.91, 5.28, 45.41], [2.23, 3.52, 44.96], [3.75, 3.52, 44.41], [5.64, 5.26, 44.3], [5.7, 3.47, 43.68], [1.21, 3.52, 43.56], [2.98, 5.36, 42.14], [5.33, 3.43, 42.16], [0.79, 5.27, 40.74], [2.63, 5.3, 40.61], [2.67, 3.5, 39.98], [4.58, 5.19, 39.92], [6.09, 5.29, 39.33], [0.08, 3.52, 38.85], [1.96, 5.27, 38.4], [2.27, 3.49, 37.92], [3.78, 3.59, 37.34], [5.68, 5.28, 37.27], [5.72, 3.49, 36.65], [1.24, 3.52, 36.52], [3.02, 5.36, 35.1], [5.37, 3.43, 35.12], [0.8, 5.29, 33.72], [2.64, 5.32, 33.58], [2.68, 3.54, 32.97], [4.58, 5.29, 32.86], [6.1, 5.29, 32.32], [0.1, 3.53, 31.83], [1.99, 5.3, 31.37], [2.3, 3.53, 30.89], [3.82, 3.53, 30.33], [5.73, 5.3, 30.24], [5.77, 3.53, 29.63], [1.27, 3.53, 29.49], [5.36, 3.53, 28.11]], "largest_force_eV_per_A": 0.013}, "notes_on_the_results": {"warnings": ["The slab of TbAsO₄ carries a field, by which its levels are put 0.14 eV higher at the interface than in its middle. The values are less sure for that.", "The joined cell has next to no gap in r²SCAN, so the offsets depend on how the states there are filled."]}, "run_times": ["structure search with the learned potential PET-MAD and D3 (156 atoms): 307 s on 16 vCPUs (AMD EPYC).", "r²SCAN+rVV10 potentials and edges of a bulk crystal in our DFT code, 2 runs (12 to 14 atoms): 6 to 10 s each on 16 vCPUs (AMD EPYC).", "HSE06 band edges of a bulk crystal in our DFT code (12 atoms): 72 s on 16 vCPUs (AMD EPYC).", "HSE06 band edges of a bulk crystal in our DFT code (14 atoms): 11 s on 16 vCPUs (AMD EPYC).", "r²SCAN+rVV10 relaxation of a slab in our DFT code, 3 runs (72 to 156 atoms): 93 to 614 s each on 16 vCPUs (Intel Xeon).", "r²SCAN+rVV10 single point of a slab in our DFT code, 3 runs (72 to 156 atoms): 84 to 342 s each on 16 vCPUs (Intel Xeon)."]}